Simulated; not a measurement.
{"material": "Immm Na₂PtO₂(001) on P6₃/mmc LiNbO₂(0001)", "family": "junctions of semiconductors and insulators", "design": {"substrate": "LiNbO2", "film": "Na2PtO2", "fit": 1}, "method": "One abrupt interface between two stoichiometric slabs in vacuum, at 0 K, with the film strained to the substrate. Indices are on the axes of each space group's standard setting. Each crystal was relaxed beforehand in r²SCAN+rVV10 in VASP. The learned potential PET-MAD ranked its faces and endings, and with D3 chose the arrangement, and but for magnetic metals and some other magnets set the film's thinning and inner displacements and each slab's far face, which DFT holds as they are. r²SCAN+rVV10 in our DFT code (PAW, 480 eV, dipole correction) relaxed up to 6 Å on each side of the interface, and the same atoms of each slab alone, for up to three pairs of endings. The values are those of the pair with the highest work of separation less the cost of its two cuts, which is the potential's less what the bare slabs gain in DFT. Band edges are those of the unstrained bulk crystals in HSE06, plus any spin–orbit shift from r²SCAN in VASP, lined up by the atoms' potentials in each slab's middle, and followed to the interface along any field there.", "check_against_measurements": {"summary": "The valence offsets were compared with published measurements on 103 pairs, whatever face was measured, and the conduction offsets on 40, many of them derived from measured gaps. They were 0.91 and 0.93 eV off (root mean square). Half of the valence offsets were within 0.38 eV, but 19 missed by over 1 eV, and the worst by 3.9 eV. Sorted afterwards, those with a face that is said to be made neutral by a partly filled plane, or with a warning of a field, did no better than predicting no change, and those with a gap of over 6 eV were about 1.2 eV off. The work and the dipole are unchecked. About a fifth of the library was added after this comparison: most of its magnets, ordered alloys and semimetals, every crystal of over 24 atoms, and those with Pr, Nd or a noble gas.", "properties": {"valence offset": {"bar": "missed, with a mean error in a change of 0.92 eV, against a bar of 0.35 and 1.76 for predicting no change", "least_change_taken_as_resolved": "0.95 eV"}, "conduction offset": {"bar": "missed, with a mean error in a change of 0.70 eV, against a bar of 0.35 and 1.42 for predicting no change", "least_change_taken_as_resolved": "0.95 eV"}}}, "known_limit": "Our DFT code often warns that a k-mesh, which is shifted off Γ, lacks the crystal's symmetry. For 107 bulk crystals with that warning, the HSE06 gaps were within 0.1 eV of VASP's. Its effect on the slabs is untested.", "warnings": ["Nothing tests how far the two crystals would react in time, or whether this interface could be grown. Other faces, endings or oxygen contents can give very different values."], "caution": "Some of these results are doubtful; see the notes after them.", "substrate": {"formula": "LiNbO2", "space_group": "P6_3/mmc", "lattice_lengths_A": [2.896, 2.896, 10.366], "face": "(0001)", "cells_in_the_ending": 2, "outer_planes_before_relaxing": "Li, O₂ at 1.3 Å, Nb₂ at 2.6 Å", "on_the_relaxed_bare_face": "each element's outermost atom lies at a depth of 0.0 Å for Li, 0.9 Å for O and 2.2 Å for Nb", "hse06_gap_eV": 2.36, "r2scan_rvv10_gap_without_spin_orbit_coupling_eV": 1.85, "spin_orbit_coupling_included": true, "bare_ionisation_energy_eV": 1.72, "bare_electron_affinity_eV": -0.64}, "film": {"formula": "Na2PtO2", "space_group": "Immm", "lattice_lengths_A": [3.136, 4.539, 9.351], "face": "(001)", "cells_in_the_ending": 1, "outer_planes_before_relaxing": "Na, O at 0.3 Å, Pt at 1.6 Å, O at 3.0 Å", "on_the_relaxed_bare_face": "each element's outermost atom lies at a depth of 0.0 Å for Na, 0.1 Å for O and 1.4 Å for Pt", "note": "The lattice lengths are the unstrained crystal's, and the bare levels the strained film's.", "hse06_gap_eV": 3.19, "r2scan_rvv10_gap_without_spin_orbit_coupling_eV": 1.97, "spin_orbit_coupling_included": true, "bare_ionisation_energy_eV": 3.8, "bare_electron_affinity_eV": 0.61}, "fit": "5 cells of Na₂PtO₂(001) on 10 of LiNbO₂(0001), with [2-10] along [4-510], in 72.6 Å² and 260 atoms; the film is strained by +4.7% and −2.5% in the plane and +0.1% along its normal", "values": {"valence_offset_eV": -1.36, "conduction_offset_eV": -0.53, "work_of_separation_J_per_m2": 1.68, "shortest_distance_across_A": 1.78, "interface_dipole_eV": 0.72, "alignment": "staggered (type II), with the lower conduction edge in Na₂PtO₂ and the higher valence edge in LiNbO₂"}, "standard_errors": {}, "definitions": {"valence_offset_eV": "The film's valence edge less the substrate's.", "conduction_offset_eV": "The film's conduction edge less the substrate's.", "work_of_separation_J_per_m2": "The energy to part the interface into two relaxed slabs, with the film still strained.", "shortest_distance_across_A": "The shortest distance between an atom of the substrate and one of the film.", "interface_dipole_eV": "How far joining raises the film's levels against the substrate's, from where a common vacuum level puts them."}, "search": ["the learned potential PET-MAD, with D3's dispersion, relaxed 32 placings, and has a work of separation of 1.93 J/m² for this one", "LiNbO₂(0001) is made neutral by a partly filled outer plane, and ends, before relaxing and in 2 cells of its face, in Li, O₂ at 1.3 Å, Nb₂ at 2.6 Å", "Na₂PtO₂ ends, before relaxing and in one cell of its face, in Na, O at 0.3 Å, Pt at 1.6 Å, O at 3.0 Å"], "other_endings": [], "bonding": "shortest distance across 1.78 Å (O–Li, the film's atom first); contacts within 1.17 times their covalent radii and 0.7 Å of both atoms' shortest: O–Li 11.0 per nm² at 1.78–2.11 Å, Na–O 15.1 per nm² at 2.21–2.55 Å, Na–Li 2.8 per nm² at 2.59–2.61 Å, Pt–Li 1.4 per nm² at 2.60 Å", "structure": {"cell_A": [[-1.448, -7.524, 0.0], [8.688, -5.016, 0.0], [0.0, 0.0, 51.84]], "symbols": "Li O O Nb Nb O O Li Li O O Nb Nb O O Li Li O O Nb Nb O O Li Li O O Nb Nb O O Li Li O O Nb Nb O O Li Li O O Nb Nb O O Li Li O O Nb Nb O O Li Li O O Nb Nb O O Li Li O O Nb Nb O O Li Li O O Nb Nb O O Li Li O O Nb Nb O O Li Li O O Nb Nb O O Li Li O O Nb Nb O O Li Li O O Nb Nb O O Li Li O O Nb Nb O O Li Li O O Nb Nb O O Li Li O O Nb Nb O O Li Li O O Nb Nb O O Li Li O O Nb Nb O O Li Li O O Nb Nb O O Li Na O Pt O Na Na O Pt O Na Na O Pt O Na Na O Pt O Na Na O Pt O Na Na O Pt O Na Na O Pt O Na Na O Pt O Na Na O Pt O Na Na O Pt O Na Na O Pt O Na Na O Pt O Na Na O Pt O Na Na O Pt O Na Na O Pt O Na Na O Pt O Na Na O Pt O Na Na O Pt O Na Na O Pt O Na Na O Pt O Na", "substrate_atoms": 160, "positions_from_the_learned_potential_A": [[5.84, -10.01, 6.66], [4.37, -9.18, 7.5], [4.33, -4.19, 7.57], [2.89, -8.37, 8.82], [2.91, -3.34, 8.88], [4.33, -9.2, 10.16], [4.36, -4.17, 10.2], [5.79, -10.04, 11.43], [2.91, -10.03, 11.43], [2.9, -8.36, 12.7], [2.9, -3.34, 12.7], [4.34, -9.2, 14.02], [4.34, -4.18, 14.02], [2.9, -8.36, 15.35], [2.9, -3.34, 15.35], [5.79, -10.03, 16.61], [4.34, -2.51, 16.61], [4.34, -9.2, 17.88], [4.34, -4.18, 17.88], [2.9, -8.36, 19.21], [2.9, -3.34, 19.21], [4.34, -9.2, 20.53], [4.34, -4.18, 20.53], [5.79, -10.04, 21.81], [2.9, -10.03, 21.79], [2.89, -8.37, 23.03], [2.89, -3.35, 23.03], [4.32, -9.18, 24.37], [4.34, -4.19, 24.34], [2.85, -8.35, 25.7], [2.93, -3.36, 25.67], [4.89, -3.72, 27.12], [4.39, -7.5, 6.66], [2.93, -6.67, 7.5], [2.88, -1.68, 7.57], [1.44, -5.86, 8.82], [0.01, -8.36, 8.88], [2.88, -6.7, 10.16], [1.46, -9.19, 10.2], [4.34, -7.53, 11.43], [1.46, -7.52, 11.43], [1.45, -5.85, 12.7], [1.45, -0.84, 12.7], [2.9, -6.69, 14.02], [1.45, -9.2, 14.02], [1.45, -5.85, 15.35], [1.45, -0.84, 15.35], [4.34, -7.52, 16.61], [1.45, -7.52, 16.61], [2.9, -6.69, 17.88], [1.45, -9.2, 17.88], [1.45, -5.85, 19.21], [1.45, -0.84, 19.21], [2.9, -6.69, 20.53], [1.45, -9.2, 20.53], [4.35, -7.53, 21.8], [1.44, -7.52, 21.8], [1.43, -5.85, 23.04], [-0.01, -8.35, 23.04], [2.89, -6.7, 24.35], [2.89, -1.68, 24.36], [1.45, -5.86, 25.68], [1.44, -0.84, 25.62], [1.24, -7.56, 26.71], [2.94, -4.99, 6.66], [1.48, -4.16, 7.5], [-0.02, -6.7, 7.57], [-0.01, -3.35, 8.82], [7.25, -10.86, 8.88], [1.44, -4.19, 10.16], [0.02, -6.68, 10.2], [2.9, -5.02, 11.43], [0.01, -5.01, 11.43], [0.0, -3.34, 12.7], [7.24, -10.87, 12.7], [1.45, -4.18, 14.02], [0.0, -6.69, 14.02], [0.0, -3.34, 15.35], [7.24, -10.87, 15.35], [2.9, -5.02, 16.61], [0.0, -5.02, 16.61], [1.45, -4.18, 17.88], [0.0, -6.69, 17.88], [0.0, -3.34, 19.21], [7.24, -10.87, 19.21], [1.45, -4.18, 20.53], [0.0, -6.69, 20.53], [2.89, -5.02, 21.79], [0.0, -5.01, 21.8], [-0.01, -3.35, 23.05], [7.23, -10.86, 23.06], [1.45, -4.18, 24.38], [-0.02, -6.68, 24.37], [0.03, -3.35, 25.67], [7.22, -10.84, 25.74], [5.98, -9.57, 27.0], [1.49, -2.49, 6.66], [0.03, -1.66, 7.5], [7.22, -9.21, 7.57], [7.23, -5.86, 8.82], [5.81, -8.36, 8.88], [-0.01, -1.68, 10.16], [7.26, -9.19, 10.2], [1.45, -2.51, 11.43], [7.25, -7.52, 11.43], [7.24, -5.85, 12.7], [5.79, -8.36, 12.7], [0.0, -1.67, 14.02], [7.24, -9.2, 14.02], [7.24, -5.85, 15.35], [5.79, -8.36, 15.35], [1.45, -2.51, 16.61], [7.24, -7.52, 16.61], [0.0, -1.67, 17.88], [7.24, -9.2, 17.88], [7.24, -5.85, 19.21], [5.79, -8.36, 19.21], [0.0, -1.67, 20.53], [7.24, -9.2, 20.53], [1.45, -2.51, 21.8], [7.24, -7.53, 21.8], [7.24, -5.85, 23.06], [5.79, -8.36, 23.05], [0.0, -1.67, 24.37], [7.24, -9.19, 24.39], [7.24, -5.88, 25.73], [5.76, -8.33, 25.66], [8.18, -7.22, 27.04], [-1.4, -7.5, 6.66], [5.82, -11.69, 7.5], [5.77, -6.7, 7.57], [5.78, -3.35, 8.82], [4.36, -5.85, 8.88], [7.23, -4.19, 10.16], [5.81, -6.68, 10.2], [0.0, -0.01, 11.43], [5.8, -5.01, 11.43], [5.79, -3.34, 12.7], [4.34, -5.85, 12.7], [5.79, -11.7, 14.02], [5.79, -6.69, 14.02], [5.79, -3.34, 15.35], [4.34, -5.85, 15.35], [0.0, 0.0, 16.61], [5.79, -5.02, 16.61], [5.79, -11.7, 17.88], [5.79, -6.69, 17.88], [5.79, -3.34, 19.21], [4.34, -5.85, 19.21], [5.79, -11.7, 20.53], [5.79, -6.69, 20.53], [8.68, -5.02, 21.8], [5.79, -5.01, 21.8], [4.35, -10.87, 23.04], [4.35, -5.86, 23.03], [7.24, -4.18, 24.4], [5.79, -6.68, 24.38], [4.34, -10.87, 25.61], [4.33, -5.86, 25.66], [2.9, -5.64, 26.98], [8.23, -7.33, 45.18], [4.33, -7.57, 45.06], [5.49, -6.56, 43.73], [4.32, -7.56, 42.36], [2.73, -5.81, 42.0], [5.48, -6.56, 40.64], [7.07, -8.32, 40.31], [5.92, -9.32, 38.96], [7.07, -8.32, 37.61], [5.48, -6.56, 37.32], [8.23, -7.31, 35.92], [4.32, -7.56, 35.63], [5.48, -6.56, 34.28], [6.64, -5.56, 32.93], [2.73, -5.8, 32.67], [5.48, -6.56, 31.22], [7.07, -8.33, 30.96], [2.76, -5.8, 29.65], [3.86, -4.73, 28.29], [5.59, -6.61, 27.53], [2.73, -5.82, 45.18], [7.52, -11.08, 45.06], [-0.01, -5.06, 43.73], [7.51, -11.07, 42.36], [5.91, -9.32, 42.0], [-0.02, -5.05, 40.64], [1.57, -6.81, 40.31], [0.41, -7.82, 38.96], [1.57, -6.81, 37.61], [-0.02, -5.06, 37.32], [2.73, -5.81, 35.92], [7.51, -11.08, 35.63], [-0.02, -5.06, 34.28], [1.13, -4.05, 32.93], [5.94, -9.31, 32.69], [-0.01, -5.07, 31.21], [1.6, -6.85, 30.93], [5.93, -9.33, 29.63], [7.11, -8.37, 28.24], [0.04, -5.06, 27.52], [5.91, -9.33, 45.18], [3.46, -2.05, 45.06], [3.17, -8.57, 43.73], [3.46, -2.04, 42.36], [0.41, -7.82, 42.0], [3.17, -8.57, 40.64], [4.76, -10.32, 40.31], [5.05, -3.8, 38.96], [4.76, -10.32, 37.61], [3.16, -8.57, 37.32], [5.92, -9.32, 35.92], [3.45, -2.05, 35.63], [3.17, -8.57, 34.28], [4.32, -7.56, 32.93], [0.42, -7.81, 32.65], [3.17, -8.58, 31.28], [4.78, -10.31, 30.98], [0.44, -7.83, 29.57], [1.69, -6.83, 28.26], [3.34, -8.53, 28.12], [0.41, -7.83, 45.18], [6.65, -5.56, 45.06], [7.81, -4.56, 43.73], [6.64, -5.55, 42.36], [5.04, -3.8, 42.0], [7.8, -4.55, 40.64], [0.7, -1.29, 40.31], [8.23, -7.31, 38.96], [0.7, -1.29, 37.61], [7.8, -4.56, 37.32], [0.41, -7.82, 35.92], [6.64, -5.56, 35.63], [7.8, -4.56, 34.28], [7.51, -11.08, 32.93], [5.06, -3.79, 32.7], [7.8, -4.55, 31.23], [0.7, -1.26, 30.92], [5.05, -3.77, 29.66], [4.8, -10.37, 28.26], [6.51, -12.11, 27.65], [5.04, -3.82, 45.18], [1.15, -4.06, 45.06], [2.3, -3.05, 43.73], [1.14, -4.05, 42.36], [8.23, -7.31, 42.0], [2.3, -3.05, 40.64], [3.89, -4.81, 40.31], [2.73, -5.81, 38.96], [3.89, -4.81, 37.61], [2.3, -3.05, 37.32], [5.05, -3.8, 35.92], [1.14, -4.05, 35.63], [2.3, -3.05, 34.28], [3.45, -2.04, 32.93], [8.24, -7.3, 32.65], [2.28, -3.03, 31.24], [3.87, -4.75, 30.98], [8.24, -7.33, 29.62], [0.66, -1.3, 28.26], [2.2, -2.91, 27.83]], "relaxed_positions_A": [[5.84, -10.01, 6.66], [4.37, -9.18, 7.5], [4.33, -4.19, 7.57], [2.89, -8.37, 8.82], [2.91, -3.34, 8.88], [4.33, -9.2, 10.16], [4.36, -4.17, 10.2], [5.79, -10.04, 11.43], [2.91, -10.03, 11.43], [2.9, -8.36, 12.7], [2.9, -3.34, 12.7], [4.34, -9.2, 14.02], [4.34, -4.18, 14.02], [2.9, -8.36, 15.35], [2.9, -3.34, 15.35], [5.79, -10.03, 16.61], [4.34, -2.51, 16.61], [4.34, -9.2, 17.88], [4.34, -4.18, 17.88], [2.9, -8.36, 19.21], [2.9, -3.34, 19.21], [4.34, -9.2, 20.53], [4.34, -4.18, 20.53], [5.79, -10.03, 21.81], [2.9, -10.02, 21.79], [2.88, -8.36, 23.05], [2.88, -3.34, 23.06], [4.33, -9.18, 24.39], [4.35, -4.17, 24.35], [2.86, -8.34, 25.73], [2.95, -3.39, 25.73], [4.72, -3.72, 27.11], [4.39, -7.5, 6.66], [2.93, -6.67, 7.5], [2.88, -1.68, 7.57], [1.44, -5.86, 8.82], [0.01, -8.36, 8.88], [2.88, -6.7, 10.16], [1.46, -9.19, 10.2], [4.34, -7.53, 11.43], [1.46, -7.52, 11.43], [1.45, -5.85, 12.7], [1.45, -0.84, 12.7], [2.9, -6.69, 14.02], [1.45, -9.2, 14.02], [1.45, -5.85, 15.35], [1.45, -0.84, 15.35], [4.34, -7.52, 16.61], [1.45, -7.52, 16.61], [2.9, -6.69, 17.88], [1.45, -9.2, 17.88], [1.45, -5.85, 19.21], [1.45, -0.84, 19.21], [2.9, -6.69, 20.53], [1.45, -9.2, 20.53], [4.35, -7.52, 21.79], [1.44, -7.52, 21.8], [1.42, -5.84, 23.06], [-0.01, -8.35, 23.08], [2.89, -6.68, 24.36], [2.9, -1.67, 24.39], [1.45, -5.83, 25.71], [1.47, -0.83, 25.69], [1.35, -7.46, 26.63], [2.94, -4.99, 6.66], [1.48, -4.16, 7.5], [-0.02, -6.7, 7.57], [-0.01, -3.35, 8.82], [7.25, -10.86, 8.88], [1.44, -4.19, 10.16], [0.02, -6.68, 10.2], [2.9, -5.02, 11.43], [0.01, -5.01, 11.43], [0.0, -3.34, 12.7], [7.24, -10.87, 12.7], [1.45, -4.18, 14.02], [0.0, -6.69, 14.02], [0.0, -3.34, 15.35], [7.24, -10.87, 15.35], [2.9, -5.02, 16.61], [0.0, -5.02, 16.61], [1.45, -4.18, 17.88], [0.0, -6.69, 17.88], [0.0, -3.34, 19.21], [7.24, -10.87, 19.21], [1.45, -4.18, 20.53], [0.0, -6.69, 20.53], [2.89, -5.01, 21.79], [-0.01, -5.01, 21.81], [-0.01, -3.33, 23.09], [7.23, -10.86, 23.09], [1.44, -4.17, 24.4], [-0.02, -6.67, 24.41], [0.03, -3.34, 25.75], [7.19, -10.84, 25.77], [5.73, -9.67, 26.96], [1.49, -2.49, 6.66], [0.03, -1.66, 7.5], [7.22, -9.21, 7.57], [7.23, -5.86, 8.82], [5.81, -8.36, 8.88], [-0.01, -1.68, 10.16], [7.26, -9.19, 10.2], [1.45, -2.51, 11.43], [7.25, -7.52, 11.43], [7.24, -5.85, 12.7], [5.79, -8.36, 12.7], [0.0, -1.67, 14.02], [7.24, -9.2, 14.02], [7.24, -5.85, 15.35], [5.79, -8.36, 15.35], [1.45, -2.51, 16.61], [7.24, -7.52, 16.61], [0.0, -1.67, 17.88], [7.24, -9.2, 17.88], [7.24, -5.85, 19.21], [5.79, -8.36, 19.21], [0.0, -1.67, 20.53], [7.24, -9.2, 20.53], [1.44, -2.5, 21.8], [7.24, -7.53, 21.81], [7.25, -5.85, 23.09], [5.79, -8.35, 23.08], [0.0, -1.66, 24.42], [7.23, -9.18, 24.43], [7.21, -5.88, 25.75], [5.75, -8.32, 25.7], [7.76, -7.36, 27.03], [-1.4, -7.5, 6.66], [5.82, -11.69, 7.5], [5.77, -6.7, 7.57], [5.78, -3.35, 8.82], [4.36, -5.85, 8.88], [7.23, -4.19, 10.16], [5.81, -6.68, 10.2], [0.0, -0.01, 11.43], [5.8, -5.01, 11.43], [5.79, -3.34, 12.7], [4.34, -5.85, 12.7], [5.79, -11.7, 14.02], [5.79, -6.69, 14.02], [5.79, -3.34, 15.35], [4.34, -5.85, 15.35], [0.0, 0.0, 16.61], [5.79, -5.02, 16.61], [5.79, -11.7, 17.88], [5.79, -6.69, 17.88], [5.79, -3.34, 19.21], [4.34, -5.85, 19.21], [5.79, -11.7, 20.53], [5.79, -6.69, 20.53], [8.68, -5.02, 21.81], [5.8, -5.01, 21.79], [4.36, -10.85, 23.06], [4.34, -5.85, 23.04], [7.23, -4.18, 24.41], [5.78, -6.68, 24.39], [4.34, -10.86, 25.65], [4.33, -5.83, 25.66], [2.9, -5.2, 26.74], [8.02, -7.52, 45.22], [4.12, -7.76, 45.1], [5.28, -6.76, 43.77], [4.11, -7.75, 42.41], [2.51, -6.0, 42.05], [5.27, -6.75, 40.68], [6.86, -8.51, 40.36], [5.7, -9.52, 39.0], [6.86, -8.51, 37.65], [5.27, -6.76, 37.36], [8.02, -7.51, 35.96], [4.11, -7.76, 35.68], [5.27, -6.76, 34.32], [6.43, -5.75, 32.98], [2.52, -6.0, 32.69], [5.29, -6.78, 31.25], [6.88, -8.58, 31.06], [2.56, -6.02, 29.65], [3.75, -4.98, 28.33], [5.31, -6.66, 27.57], [2.51, -6.02, 45.22], [7.3, -11.27, 45.1], [-0.23, -5.25, 43.77], [7.3, -11.27, 42.41], [5.7, -9.52, 42.05], [-0.23, -5.25, 40.68], [1.36, -7.01, 40.36], [0.2, -8.01, 39.0], [1.36, -7.01, 37.65], [-0.23, -5.25, 37.36], [2.52, -6.0, 35.96], [7.3, -11.27, 35.68], [-0.23, -5.25, 34.32], [0.93, -4.25, 32.97], [5.71, -9.53, 32.75], [-0.22, -5.27, 31.24], [1.4, -7.05, 30.97], [5.7, -9.49, 29.7], [6.84, -8.5, 28.32], [-0.05, -5.13, 27.51], [5.7, -9.53, 45.22], [3.25, -2.25, 45.1], [2.96, -8.77, 43.77], [3.24, -2.24, 42.41], [0.2, -8.01, 42.05], [2.95, -8.76, 40.68], [4.54, -10.52, 40.36], [4.84, -4.0, 39.0], [4.54, -10.52, 37.65], [2.95, -8.76, 37.36], [5.7, -9.51, 35.96], [3.24, -2.24, 35.68], [2.95, -8.76, 34.32], [4.11, -7.76, 32.98], [0.2, -8.01, 32.7], [2.96, -8.77, 31.31], [4.55, -10.49, 31.04], [0.14, -7.98, 29.66], [1.36, -7.02, 28.35], [3.14, -8.6, 28.15], [0.2, -8.02, 45.22], [6.43, -5.76, 45.1], [7.59, -4.75, 43.77], [6.43, -5.75, 42.41], [4.83, -4.0, 42.05], [7.59, -4.75, 40.68], [0.49, -1.49, 40.36], [8.02, -7.51, 39.0], [0.49, -1.49, 37.65], [7.58, -4.75, 37.36], [0.2, -8.01, 35.96], [6.43, -5.75, 35.68], [7.59, -4.75, 34.32], [7.3, -11.28, 32.98], [4.82, -4.01, 32.73], [7.56, -4.73, 31.25], [0.43, -1.44, 31.02], [4.85, -3.97, 29.7], [4.54, -10.46, 28.32], [6.3, -12.12, 27.6], [4.83, -4.01, 45.22], [0.93, -4.25, 45.1], [2.09, -3.25, 43.77], [0.92, -4.24, 42.41], [8.02, -7.51, 42.05], [2.08, -3.24, 40.68], [3.68, -5.0, 40.36], [2.52, -6.0, 39.0], [3.67, -5.0, 37.65], [2.08, -3.24, 37.36], [4.83, -4.0, 35.96], [0.92, -4.25, 35.68], [2.08, -3.24, 34.32], [3.24, -2.24, 32.98], [8.02, -7.52, 32.72], [2.06, -3.22, 31.2], [3.7, -5.01, 30.99], [7.96, -7.48, 29.72], [0.22, -1.31, 28.38], [1.71, -2.47, 27.31]], "largest_force_eV_per_A": 0.061}, "notes_on_the_results": {"warnings": ["Alone, the slab of LiNbO₂ has states deep in its gap, as a face that isn't fully reconstructed does. Its bare levels, the dipole and the work may therefore be far from a real surface's, and so may the line-up where the crystals hardly bond.", "The joined cell has rearranged, moving an atom of Li in LiNbO₂ by 3.0 Å, and another search could end elsewhere.", "The crystals have begun to react or mix, and the values include that. These atoms have lost at least half of their shortest bonds to their own crystal, and are bonded to the other: 1 Na of Na₂PtO₂ (from O to O)."]}, "run_times": ["structure search with the learned potential PET-MAD and D3 (260 atoms): 982 s on 16 vCPUs (AMD EPYC).", "r²SCAN+rVV10 potentials and edges of a bulk crystal in our DFT code, 2 runs (5 to 8 atoms): 5 to 8 s each on 16 vCPUs (AMD EPYC).", "HSE06 band edges of a bulk crystal in our DFT code, 2 runs (5 to 8 atoms): 5 to 7 s each on 16 vCPUs (AMD EPYC).", "r²SCAN+rVV10 relaxation of a slab in our DFT code, 2 runs (100 to 260 atoms): 51 to 1,518 s each on 16 vCPUs (AMD EPYC).", "r²SCAN+rVV10 single point of a slab in our DFT code, 2 runs (100 to 260 atoms): 39 to 256 s each on 16 vCPUs (AMD EPYC).", "r²SCAN+rVV10 relaxation of a slab in our DFT code (160 atoms): 194 s on 16 vCPUs (AMD EPYC).", "r²SCAN+rVV10 single point of a slab in our DFT code (160 atoms): 142 s on 16 vCPUs (AMD EPYC)."]}